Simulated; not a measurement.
{"formula": "Mn2CuAl3", "space_group": "P4/mmm", "property": "magnetocrystalline anisotropy and orbital moments", "method": {"name": "r²SCAN with spin–orbit coupling, in the projected form, by second variation, summed by tetrahedra", "program": "dft", "known_error": "On 20 ferromagnetic metals in our tests, given their measured structures and orders, it had the measured easy direction for 16 and the anisotropy constant within a factor of two for 10, but another order can reverse its sign. r²SCAN has no unique form for spins that can tilt. On 60 random magnets with small cells, in the DFT code but with smearing, older PAW data and coarser k-meshes, the spin–orbit part in its multicollinear form, which we trust less, differed from the projected form's by a median of 21%, and had the other sign for 6. In the projected form, second variation came within 10% of self-consistent runs for 56 of the 58 of those that had both."}, "notes": ["The anisotropy is for 0 K, and includes the dipolar energy. We haven't tested the orbital moments against measurements.", "An element's sites are numbered as they come in the structure.", "The remaining notes are on the crystal's structure and ground state.", "r²SCAN can give a metal moments that are too large, or that the real one lacks, and can choose the wrong order.", "r²SCAN's large moments on Mn made several metals' volumes over 5% too large in our tests."], "structure": {"cell": {"a": 2.795, "c": 10.367}, "sites": [["Mn", "2g", 0, 0, 0.3284], ["Cu", "1a", 0, 0, 0], ["Al", "1d", 0.5, 0.5, 0.5], ["Al", "2h", 0.5, 0.5, 0.1598]], "relaxed_in": "r²SCAN", "starting_structure": "a guess, made by putting other elements into another crystal's structure, and relaxing or resizing it with learned potentials"}, "values": {"anisotropy_constant_MJ_per_m3": 0.016, "anisotropy_energy_meV_per_magnetic_atom": 0.004, "easy_axis": "c", "direction_is_clear_of_the_k_point_error": false, "orbital_moments_μB": {"spins along c": {"Mn": 0.017}, "spins along a": {"Mn": 0.013}}}, "ground_state": {"method": "r²SCAN", "program": "dft", "energy_above_hull_meV_per_atom": 2, "magnetic_order": "antiferromagnetic"}, "notes_on_the_results": {"notes": ["In the calculated order, spins are parallel out to 2.80 Å, and opposed in all of the Mn–Mn pairs at 3.56 Å and in none at 3.95 Å. The real crystal's pattern can be another.", "Spin–orbit coupling is added to the collinear state by second variation. In r²SCAN the spin moments within atomic spheres are Mn ±3.10, Al2 ±0.06 μB.", "The easy axis comes out as c. Spins at right angles to it, along a, cost 0.0040 meV per magnetic atom more, so K = 0.0158 MJ/m³, to within about 0.0370 from the k-points and how they are summed. K is too near its error, so which direction is easier isn't settled.", "In meV per magnetic atom, the energy along a less that along c is made of +0.159 from spin–orbit coupling in second variation with smearing, −0.001 from removing the smearing and −0.154 from the dipolar fields between the atoms (without a sample's shape). Half the change in each element's spin–orbit energy is Mn +0.144, Cu +0.015, Al −0.001. That splits what two elements cause together equally between them, and would add up to the first part if second order were exact.", "Orbital moments are means over a site's atoms, projected on orthogonalised (Löwdin) atomic orbitals, in second variation, and positive where parallel to the atom's spin.", "The dipolar part is summed over the spin density of the run without spin–orbit coupling. It leaves out each atom's field on itself, taking an atom to be all the points that lie nearest to it. With touching spheres as the atoms, it would be −0.152 meV per magnetic atom, in place of −0.154.", "In its projected form, r²SCAN sees the spin density only along the direction that is being tested, so a tilt of the spins away from that direction has no exchange field.", "The finest k-mesh has 5,408 points. The directions' energies are summed on it by tetrahedra, which have no smearing but converge more slowly with the k-mesh. The density, the spin and orbital moments and the elements' shares have a Gaussian smearing of 0.1 eV. The PAW data and the cutoff, of 528 eV, are the defaults of the DFT code."]}, "run_times": {"this_property": ["r²SCAN single point (6 atoms, 676 k-points, spin-polarised): 18 s on 4 vCPUs (Intel Xeon).", "NumPy and SciPy, dipolar sum over the spin density: 3 s on 4 vCPUs (Intel Xeon).", "r²SCAN single point with force-theorem magnetic anisotropy, continued from the converged state (6 atoms, 676 k-points, 5,408-point k-mesh for the non-self-consistent bands, spin-polarised): 2.9 min on 4 vCPUs (Intel Xeon).", "Together these used 13 vCPU-minutes."]}}